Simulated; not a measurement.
{"series": "Reactions of Rh(C2H4)(acac) in the gas: oxidative addition", "what_changes": "the other molecule", "about": "These values are gathered from the members' own records, and the series may have further members that aren't given here. A pair of members is compared in the methods that have both. The methods disagree on it if two put it in opposite orders, each by more than any stated margin, and it's otherwise too close to tell if one is within that margin. Signs are counted likewise. A percentage is null where the mean size is within the margin. Agreement between methods doesn't show that they're right.", "quantities": [{"quantity": "the reaction's enthalpy at 298 K, in kJ/mol", "methods_and_checks": ["Single points in def2-TZVPD in PySCF, on ωB97X-D3(BJ) structures (or in a few cases ωB97X-V's) that the learned potential OrbMol-v2 proposed, with harmonic thermal terms. Each is one reaction of free molecules in the gas, which was listed by rule, and the pair may react faster in another way. Against measurements on small molecules, ωB97M-V missed three of our five marks. Its reaction enthalpies are off by 7 kJ/mol on average (8%) in 27 cases with no transition metal, which passed, and by 20 (24%) in 14 with one, which missed. Its 16 rates of abstraction are off threefold on average, which passed. Its 12 other rates are off twentyfold, and their changes between like cases by 106%, which missed. The worst are its only two of transition metals: Ti(NMe2)4 with NH3 is ten million times too slow, for no known reason, and Fe(CO)4 with H2, which changes spin, 20,000 times too fast. Its 20 activation energies are off by 7 kJ/mol (42%), which missed. In that order CCSD(T), which lacks that Ti case, is off by 6%, 16%, elevenfold, eightfold and 21%. Four more cases have no calculated rate. Nearly all the rates are of silanes and germanes, and none is of Mo, W, Ru, Rh or Ir, nor of an exchange between centres, a silylation, an addition to an oxo or a transfer of O."], "members": [{"member": "Rh(C2H4)(acac) + CH3CH2I → Rh(C2H4)(C2H5)(acac)I (acac is acetylacetonate, C5H7O2)", "note": "Its own record has doubts.", "ωB97M-V": -138.6, "PW6B95-D3(BJ)": -143.0, "PBE0-D3(BJ)": -145.8, "r²SCAN-D4": -174.9}, {"member": "Rh(C2H4)(acac) + CH3OH → RhH(C2H4)(CH3O)(acac) (acac is acetylacetonate, C5H7O2)", "note": "Its own record has doubts.", "ωB97M-V": -30.2, "PW6B95-D3(BJ)": -26.1, "PBE0-D3(BJ)": -31.8, "r²SCAN-D4": -70.2}, {"member": "Rh(C2H4)(acac) + CH4 → RhH(C2H4)(acac)(CH3) (acac is acetylacetonate, C5H7O2)", "note": "Its own record has doubts.", "ωB97M-V": -4.9, "PW6B95-D3(BJ)": 1.8, "PBE0-D3(BJ)": -12.7, "r²SCAN-D4": -34.4}, {"member": "Rh(C2H4)(acac) + Cl2 → Rh(C2H4)(acac)Cl2 (acac is acetylacetonate, C5H7O2)", "ωB97M-V": -244.5, "PW6B95-D3(BJ)": -248.7, "PBE0-D3(BJ)": -255.8, "r²SCAN-D4": -300.3}, {"member": "Rh(C2H4)(acac) + GeH4 → RhH(C2H4)(GeH3)(acac) (acac is acetylacetonate, C5H7O2)", "note": "Its own record has doubts.", "ωB97M-V": -135.6, "PW6B95-D3(BJ)": -135.5, "PBE0-D3(BJ)": -147.3, "r²SCAN-D4": -162.6}, {"member": "Rh(C2H4)(acac) + H2O → RhH(C2H4)(acac)(OH) (acac is acetylacetonate, C5H7O2)", "note": "Its own record has doubts.", "ωB97M-V": -24.8, "PW6B95-D3(BJ)": -19.5, "PBE0-D3(BJ)": -25.5, "r²SCAN-D4": -61.4}, {"member": "Rh(C2H4)(acac) + H2S → RhH(C2H4)(acac)(SH) (acac is acetylacetonate, C5H7O2)", "note": "Its own record has doubts.", "ωB97M-V": -99.1, "PW6B95-D3(BJ)": -99.0, "PBE0-D3(BJ)": -111.0, "r²SCAN-D4": -137.5}, {"member": "Rh(C2H4)(acac) + HBr → RhH(C2H4)(acac)Br (acac is acetylacetonate, C5H7O2)", "note": "Its own record has doubts.", "ωB97M-V": -133.0, "PW6B95-D3(BJ)": -131.5, "PBE0-D3(BJ)": -140.0, "r²SCAN-D4": -163.9}, {"member": "Rh(C2H4)(acac) + HCl → RhH(C2H4)(acac)Cl (acac is acetylacetonate, C5H7O2)", "note": "Its own record has doubts.", "ωB97M-V": -114.5, "PW6B95-D3(BJ)": -111.9, "PBE0-D3(BJ)": -119.6, "r²SCAN-D4": -146.2}, {"member": "Rh(C2H4)(acac) + HF → RhH(C2H4)(acac)F (acac is acetylacetonate, C5H7O2)", "note": "Its own record has doubts.", "ωB97M-V": -49.6, "PW6B95-D3(BJ)": -44.3, "PBE0-D3(BJ)": -47.2, "r²SCAN-D4": -84.7}, {"member": "Rh(C2H4)(acac) + N2H4 → Rh(C2H4)(acac)(NH2)2 (acac is acetylacetonate, C5H7O2)", "note": "Its own record has doubts.", "ωB97M-V": -97.2, "PW6B95-D3(BJ)": -98.7, "PBE0-D3(BJ)": -101.0, "r²SCAN-D4": -153.8}, {"member": "Rh(C2H4)(acac) + NH3 → RhH(C2H4)(acac)(NH2) (acac is acetylacetonate, C5H7O2)", "note": "Its own record has doubts.", "ωB97M-V": -16.2, "PW6B95-D3(BJ)": -11.4, "PBE0-D3(BJ)": -21.8, "r²SCAN-D4": -53.9}, {"member": "Rh(C2H4)(acac) + PH3 → RhH(C2H4)(acac)(PH2) (acac is acetylacetonate, C5H7O2)", "note": "Its own record has doubts.", "ωB97M-V": -113.0, "PW6B95-D3(BJ)": -116.7, "PBE0-D3(BJ)": -130.9, "r²SCAN-D4": -147.9}, {"member": "Rh(C2H4)(acac) + Si2H6 → Rh(C2H4)(SiH3)2(acac) (acac is acetylacetonate, C5H7O2)", "note": "Its own record has doubts.", "ωB97M-V": -184.2, "PW6B95-D3(BJ)": -182.6, "PBE0-D3(BJ)": -189.0, "r²SCAN-D4": -208.7}, {"member": "Rh(C2H4)(acac) + SiH2Cl2 → Rh(SiH2Cl)(C2H4)(acac)Cl (acac is acetylacetonate, C5H7O2)", "note": "Its own record has doubts.", "ωB97M-V": -117.5, "PW6B95-D3(BJ)": -122.6, "PBE0-D3(BJ)": -125.8, "r²SCAN-D4": -142.3}, {"member": "Rh(C2H4)(acac) + SiH2Cl2 → RhH(SiHCl2)(C2H4)(acac) (acac is acetylacetonate, C5H7O2)", "note": "Its own record has doubts.", "ωB97M-V": -171.6, "PW6B95-D3(BJ)": -171.2, "PBE0-D3(BJ)": -183.7, "r²SCAN-D4": -200.1}, {"member": "Rh(C2H4)(acac) + SiH4 → RhH(C2H4)(SiH3)(acac) (acac is acetylacetonate, C5H7O2)", "note": "Its own record has doubts.", "ωB97M-V": -145.1, "PW6B95-D3(BJ)": -145.0, "PBE0-D3(BJ)": -157.9, "r²SCAN-D4": -173.1}], "agreement": {"margin": 4.0, "all methods": {"on_each_member's_sign": {"agree": 16, "disagree": 0, "too_close_to_tell": 1}, "on_each_pair's_order": {"agree": 125, "disagree": 5, "too_close_to_tell": 6}}, "PW6B95-D3(BJ) against ωB97M-V": {"on_each_member's_sign": {"agree": 16, "disagree": 0, "too_close_to_tell": 1}, "on_each_pair's_order": {"agree": 130, "disagree": 0, "too_close_to_tell": 6}, "mean_difference": 0.806, "mean_absolute_difference_as_percent_of_the_mean_size": 2.8, "mean_absolute_difference_in_changes_between_members_as_percent_of_their_mean_size": 5.8}, "PBE0-D3(BJ) against ωB97M-V": {"on_each_member's_sign": {"agree": 17, "disagree": 0}, "on_each_pair's_order": {"agree": 129, "disagree": 1, "too_close_to_tell": 6}, "mean_difference": -7.48, "mean_absolute_difference_as_percent_of_the_mean_size": 7.3, "mean_absolute_difference_in_changes_between_members_as_percent_of_their_mean_size": 7.9}, "r²SCAN-D4 against ωB97M-V": {"on_each_member's_sign": {"agree": 17, "disagree": 0}, "on_each_pair's_order": {"agree": 126, "disagree": 4, "too_close_to_tell": 6}, "mean_difference": -35.1, "mean_absolute_difference_as_percent_of_the_mean_size": 32.8, "mean_absolute_difference_in_changes_between_members_as_percent_of_their_mean_size": 13.3}}}, {"quantity": "the enthalpy of the fastest path's highest saddle over the free reactants at 298 K, in kJ/mol", "methods_and_checks": ["Single points in def2-TZVPD in PySCF, on ωB97X-D3(BJ) structures (or in a few cases ωB97X-V's) that the learned potential OrbMol-v2 proposed, with harmonic thermal terms. Each is one reaction of free molecules in the gas, which was listed by rule, and the pair may react faster in another way. Against measurements on small molecules, ωB97M-V missed three of our five marks. Its reaction enthalpies are off by 7 kJ/mol on average (8%) in 27 cases with no transition metal, which passed, and by 20 (24%) in 14 with one, which missed. Its 16 rates of abstraction are off threefold on average, which passed. Its 12 other rates are off twentyfold, and their changes between like cases by 106%, which missed. The worst are its only two of transition metals: Ti(NMe2)4 with NH3 is ten million times too slow, for no known reason, and Fe(CO)4 with H2, which changes spin, 20,000 times too fast. Its 20 activation energies are off by 7 kJ/mol (42%), which missed. In that order CCSD(T), which lacks that Ti case, is off by 6%, 16%, elevenfold, eightfold and 21%. Four more cases have no calculated rate. Nearly all the rates are of silanes and germanes, and none is of Mo, W, Ru, Rh or Ir, nor of an exchange between centres, a silylation, an addition to an oxo or a transfer of O."], "members": [{"member": "Rh(C2H4)(acac) + CH3CH2I → Rh(C2H4)(C2H5)(acac)I (acac is acetylacetonate, C5H7O2)", "note": "Its own record has doubts.", "ωB97M-V": -20.4, "PW6B95-D3(BJ)": -31.3, "PBE0-D3(BJ)": -33.5, "r²SCAN-D4": -54.5}, {"member": "Rh(C2H4)(acac) + CH3OH → RhH(C2H4)(CH3O)(acac) (acac is acetylacetonate, C5H7O2)", "note": "Its own record has doubts.", "ωB97M-V": 11.5, "PW6B95-D3(BJ)": 11.1, "PBE0-D3(BJ)": 4.1, "r²SCAN-D4": -32.6}, {"member": "Rh(C2H4)(acac) + CH4 → RhH(C2H4)(acac)(CH3) (acac is acetylacetonate, C5H7O2)", "note": "Its own record has doubts.", "ωB97M-V": -7.1, "PW6B95-D3(BJ)": -1.0, "PBE0-D3(BJ)": -15.7, "r²SCAN-D4": -36.1}, {"member": "Rh(C2H4)(acac) + H2O → RhH(C2H4)(acac)(OH) (acac is acetylacetonate, C5H7O2)", "note": "Its own record has doubts.", "ωB97M-V": 15.3, "PW6B95-D3(BJ)": 15.9, "PBE0-D3(BJ)": 8.1, "r²SCAN-D4": -25.6}, {"member": "Rh(C2H4)(acac) + H2S → RhH(C2H4)(acac)(SH) (acac is acetylacetonate, C5H7O2)", "note": "Its own record has doubts.", "ωB97M-V": -91.5, "PW6B95-D3(BJ)": -95.3, "PBE0-D3(BJ)": -108.8, "r²SCAN-D4": -132.5}, {"member": "Rh(C2H4)(acac) + HF → RhH(C2H4)(acac)F (acac is acetylacetonate, C5H7O2)", "note": "Its own record has doubts.", "ωB97M-V": 12.6, "PW6B95-D3(BJ)": 13.1, "PBE0-D3(BJ)": 7.7, "r²SCAN-D4": -28.4}, {"member": "Rh(C2H4)(acac) + N2H4 → Rh(C2H4)(acac)(NH2)2 (acac is acetylacetonate, C5H7O2)", "note": "Its own record has doubts.", "ωB97M-V": 52.9, "PW6B95-D3(BJ)": 43.5, "PBE0-D3(BJ)": 39.0, "r²SCAN-D4": -9.8}, {"member": "Rh(C2H4)(acac) + NH3 → RhH(C2H4)(acac)(NH2) (acac is acetylacetonate, C5H7O2)", "note": "Its own record has doubts.", "ωB97M-V": 9.4, "PW6B95-D3(BJ)": 11.4, "PBE0-D3(BJ)": -0.3, "r²SCAN-D4": -27.9}, {"member": "Rh(C2H4)(acac) + Si2H6 → Rh(C2H4)(SiH3)2(acac) (acac is acetylacetonate, C5H7O2)", "note": "Its own record has doubts.", "ωB97M-V": -95.2, "PW6B95-D3(BJ)": -102.8, "PBE0-D3(BJ)": -108.8, "r²SCAN-D4": -125.4}, {"member": "Rh(C2H4)(acac) + SiH2Cl2 → Rh(SiH2Cl)(C2H4)(acac)Cl (acac is acetylacetonate, C5H7O2)", "note": "Its own record has doubts.", "ωB97M-V": -81.8, "PW6B95-D3(BJ)": -88.6, "PBE0-D3(BJ)": -91.1, "r²SCAN-D4": -103.2}], "agreement": {"margin": 4.0, "all methods": {"on_each_member's_sign": {"agree": 4, "disagree": 5, "too_close_to_tell": 1}, "on_each_pair's_order": {"agree": 37, "disagree": 2, "too_close_to_tell": 6}}, "PW6B95-D3(BJ) against ωB97M-V": {"on_each_member's_sign": {"agree": 9, "disagree": 0, "too_close_to_tell": 1}, "on_each_pair's_order": {"agree": 39, "disagree": 0, "too_close_to_tell": 6}, "mean_difference": -2.97, "mean_absolute_difference_as_percent_of_the_mean_size": 12.1, "mean_absolute_difference_in_changes_between_members_as_percent_of_their_mean_size": 11.2}, "PBE0-D3(BJ) against ωB97M-V": {"on_each_member's_sign": {"agree": 9, "disagree": 0, "too_close_to_tell": 1}, "on_each_pair's_order": {"agree": 39, "disagree": 0, "too_close_to_tell": 6}, "mean_difference": -10.5, "mean_absolute_difference_as_percent_of_the_mean_size": 26.4, "mean_absolute_difference_in_changes_between_members_as_percent_of_their_mean_size": 7.6}, "r²SCAN-D4 against ωB97M-V": {"on_each_member's_sign": {"agree": 5, "disagree": 5}, "on_each_pair's_order": {"agree": 37, "disagree": 0, "too_close_to_tell": 8}, "mean_difference": -38.2, "mean_absolute_difference_as_percent_of_the_mean_size": 96.0, "mean_absolute_difference_in_changes_between_members_as_percent_of_their_mean_size": 20.9}}}]}